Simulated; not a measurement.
{"series": "Adsorption of the hydrides of Si, P, S and Cl on Si₀.₅Ge₀.₅(100)-(2×1), with one Cl on each dimer atom", "what_changes": "the element", "about": "These values are gathered from the members' own records, and the series may have further members that aren't given here. A pair of members is compared in the methods that have both. The methods disagree on it if two put it in opposite orders, each by more than any stated margin, and it's otherwise too close to tell if one is within that margin. Signs are counted likewise. A percentage is null where the mean size is within the margin. Agreement between methods doesn't show that they're right.", "quantities": [{"quantity": "adsorption energy, in eV", "methods_and_checks": ["Plane-wave PAW DFT, with one adsorbate in a periodic slab's cell. A learned potential proposed the poses, r²SCAN+rVV10 relaxed the best, and the other functionals took its lowest structure, which they relaxed again on metals and left as it was elsewhere, so another form may be lower in them. Each value is for the lowest structure found in which the adsorbate stays whole, counted from the clean slab and the free adsorbate, and is negative for binding. A member that reacted in every start, or in effect in its lowest structure, is missing. Reactions weren't searched for and no barrier was calculated, so a member with no remark on a lower product may be only metastable too. Members can also differ in their cell, as each one's coverage shows, and unlike surfaces in their slab's thickness and in how fully they're ended."], "members": [{"member": "SiH4", "note": "0.8 per nm²; no bond to the surface; its class is unchecked against measurements", "r²SCAN+rVV10": -0.14, "rev-vdW-DF2": -0.13, "RPBE-D3": -0.13, "HSE06-D3": -0.18, "ωB97M-V": -0.16}, {"member": "PH3", "note": "0.8 per nm²; no bond to the surface; its class is unchecked against measurements", "r²SCAN+rVV10": -0.15, "rev-vdW-DF2": -0.14, "RPBE-D3": -0.15, "HSE06-D3": -0.19, "ωB97M-V": -0.17}, {"member": "H2S", "note": "0.8 per nm²; no bond to the surface; its class is unchecked against measurements", "r²SCAN+rVV10": -0.17, "rev-vdW-DF2": -0.15, "RPBE-D3": -0.16, "HSE06-D3": -0.19, "ωB97M-V": -0.17}, {"member": "HCl", "note": "0.8 per nm²; hydrogen-bonded; its class is unchecked against measurements", "r²SCAN+rVV10": -0.17, "rev-vdW-DF2": -0.14, "RPBE-D3": -0.15, "HSE06-D3": -0.17, "ωB97M-V": -0.16}], "agreement": {"margin": 0.05, "all methods": {"on_each_member's_sign": {"agree": 4, "disagree": 0}, "on_each_pair's_order": {"agree": 0, "disagree": 0, "too_close_to_tell": 6}}, "rev-vdW-DF2 against r²SCAN+rVV10": {"on_each_member's_sign": {"agree": 4, "disagree": 0}, "on_each_pair's_order": {"agree": 0, "disagree": 0, "too_close_to_tell": 6}, "mean_difference": 0.0175, "mean_absolute_difference_as_percent_of_the_mean_size": 11.1, "mean_absolute_difference_in_changes_between_members_as_percent_of_their_mean_size": null}, "RPBE-D3 against r²SCAN+rVV10": {"on_each_member's_sign": {"agree": 4, "disagree": 0}, "on_each_pair's_order": {"agree": 0, "disagree": 0, "too_close_to_tell": 6}, "mean_difference": 0.01, "mean_absolute_difference_as_percent_of_the_mean_size": 6.3, "mean_absolute_difference_in_changes_between_members_as_percent_of_their_mean_size": null}, "HSE06-D3 against r²SCAN+rVV10": {"on_each_member's_sign": {"agree": 4, "disagree": 0}, "on_each_pair's_order": {"agree": 0, "disagree": 0, "too_close_to_tell": 6}, "mean_difference": -0.025, "mean_absolute_difference_as_percent_of_the_mean_size": 15.9, "mean_absolute_difference_in_changes_between_members_as_percent_of_their_mean_size": null}, "ωB97M-V against r²SCAN+rVV10": {"on_each_member's_sign": {"agree": 4, "disagree": 0}, "on_each_pair's_order": {"agree": 0, "disagree": 0, "too_close_to_tell": 6}, "mean_difference": -0.0075, "mean_absolute_difference_as_percent_of_the_mean_size": 7.9, "mean_absolute_difference_in_changes_between_members_as_percent_of_their_mean_size": null}}}]}